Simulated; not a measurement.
{"series": "Pairs of Al on a site of Hf with a defect on a site of O in monoclinic HfO2, at the charge +3", "what_changes": "the partner", "about": "These values are gathered from the members' own records, and the series may have further members that aren't given here. A pair of members is compared in the methods that have both. The methods disagree on it if two put it in opposite orders, each by more than any stated margin, and it's otherwise too close to tell if one is within that margin. Signs are counted likewise. A percentage is null where the mean size is within the margin. Agreement between methods doesn't show that they're right.", "quantities": [{"quantity": "the relaxation volume with the Fermi level tied to the conduction band's edge, in Å³", "methods_and_checks": ["Plane-wave PAW DFT, from supercells' stresses, with each method on its own lattice. Against measurements, and as a share of their mean size, HSE06 missed the volumes of 12 dopants in Si, Ge, GaAs and diamond by 20% on average, the pressure shifts of 16 levels in Si, Ge, GaAs and InP by 19%, and the traceless dipoles of 6 defects in Si and diamond by 26%, with every clear sign right. Most of those levels' shifts are largely the band's own. No other host was checked, and so no oxide or nitride."], "members": [{"member": "N on a site of O", "HSE06": 2.3, "DD-r²SCAN": 3.3, "r²SCAN": 3.2}, {"member": "S on a site of O", "HSE06": 2.8, "DD-r²SCAN": 3.5, "r²SCAN": 3.5}], "agreement": {"margin": 0.7, "all methods": {"on_each_member's_sign": {"agree": 2, "disagree": 0}, "on_each_pair's_order": {"agree": 0, "disagree": 0, "too_close_to_tell": 1}}, "DD-r²SCAN against HSE06": {"on_each_member's_sign": {"agree": 2, "disagree": 0}, "on_each_pair's_order": {"agree": 0, "disagree": 0, "too_close_to_tell": 1}, "mean_difference": 0.85, "mean_absolute_difference_as_percent_of_the_mean_size": 33.3, "mean_absolute_difference_in_changes_between_members_as_percent_of_their_mean_size": null}, "r²SCAN against HSE06": {"on_each_member's_sign": {"agree": 2, "disagree": 0}, "on_each_pair's_order": {"agree": 0, "disagree": 0, "too_close_to_tell": 1}, "mean_difference": 0.8, "mean_absolute_difference_as_percent_of_the_mean_size": 31.4, "mean_absolute_difference_in_changes_between_members_as_percent_of_their_mean_size": null}}}]}